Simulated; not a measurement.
{"property": "how strain changes a point defect's energies", "host": "α-Al2O3", "formula": "Al2O3", "defect": "Ga on a site of Al paired with Si on a site of Al", "symbol": "Ga_Al–Si_Al", "method": "Plane-wave PAW DFT, in a supercell of 190 sites with one k-point away from Γ, Gaussian smearing of 0.01 eV and no symmetry, at 0 K and without vibrations, dispersion or spin–orbit coupling. Each charge starts from its own lowest site, structure and spin, which a search of many sites, rebonded shapes and random moves had found in r²SCAN and HSE06, without strain and with an older build. HSE06 relaxed the atoms to 0.005 eV/Å without strain, and to 0.01 at each strain of the series. DD-r²SCAN and r²SCAN each moved the atoms again, without strain. Each method has its own lattice and elastic constants, and its cutoff's middle is 510 eV in HSE06, 570 eV in DD-r²SCAN and 570 eV in r²SCAN. DD-r²SCAN is a dielectric-dependent global hybrid on r²SCAN, whose 32.2% of exact exchange is the inverse of r²SCAN's optical permittivity. G₀W₀ gives only the slope of the host's gap, on r²SCAN's orbitals and lattice and among 4×4×4 k-points. Each relaxed cell was searched for lower electronic states. A strained one starts from the unstrained structure and magnetic order, so another form may come lower under strain. Dipoles come from the stress less the perfect supercell's, averaged over the defect's own symmetry. Charged formation energies have Kumagai and Oba's correction, with r²SCAN's static permittivity and its slope in the strain. Their dipoles take the band edge's own slope, in place of the program's estimated offset.", "known_error": "Against measurements, and as a share of their mean size, HSE06 missed the volumes of 12 dopants in Si, Ge, GaAs and diamond by 20% on average, the pressure shifts of 16 levels in Si, Ge, GaAs and InP by 19%, and the traceless dipoles of 6 defects in Si and diamond by 26%, with every clear sign right. Most of those levels' shifts are largely the band's own. No other host was checked, and so no oxide or nitride.", "definitions": "Strain and stress are positive in tension. The conventional cell's a lies along x and its b in the plane of x and y, and tensors are listed as xx, yy, zz, yz, xz and xy. The elastic dipole is minus the formation energy's slope in the strain, with the atoms' chemical potentials fixed. The relaxation volume is that energy's slope in the pressure, where 1 Å³ is 6.24 meV/GPa. It's the crystal's change of volume at a fixed number of sites. An atom's listed neighbours are only its nearest, and may leave out bonds that are over about a tenth longer. A charged defect's values depend on where its electrons go, and have the Fermi level tied to the valence band's top unless they name the conduction band. Where a strain splits either edge, dipoles and slopes take its mean, while the series takes the highest valence state and the lowest conduction one. Under biaxial strain the crystal is a film on the named plane with a free face, and under uniaxial stress a bar along the named direction with free sides, both by linear elasticity. Slopes are for the printed orientation under each equivalent plane or direction. The series takes at each sign the one that lowers the energy most, as if the defect could turn. Each charge is oriented and turned by itself, so the difference of two charges' printed slopes needn't be a level's. The values hold only for the printed form and its copies under the host's symmetry. Any form on an unlike site or along an unlike bond wasn't strained, though it can lie close in energy and have slopes of the other sign.", "notes": ["By the search it can also take the charge -3, at which it wasn't strained."], "host_crystal": {"space_group": "R-3c", "a_b_c_Å": {"HSE06": [4.753, 4.753, 12.98], "DD-r²SCAN": [4.719, 4.719, 12.89], "r²SCAN": [4.759, 4.759, 12.996]}, "volume_per_atom_Å3": {"HSE06": 8.46, "DD-r²SCAN": 8.29, "r²SCAN": 8.5}, "bulk_modulus_GPa": {"HSE06": 258, "DD-r²SCAN": 277, "r²SCAN": 255}, "elastic_constants_in_HSE06_GPa": {"C11": 500, "C12": 166, "C13": 121, "C14": 21, "C24": -21, "C33": 503, "C44": 150, "C56": 21, "C66": 167}, "band_gap_eV": {"HSE06": 8.17, "DD-r²SCAN": 10.51, "r²SCAN": 7.15}, "gap_under_pressure_meV_per_GPa": {"HSE06": 51.3, "DD-r²SCAN": 50.2, "r²SCAN": 49.6, "G₀W₀": 56.8}, "dipole_to_add_per_unit_charge_for_the_conduction_band_in_HSE06_eV": [17.6, 17.6, 5.3, 0.0, 0.0, 0.0]}, "states": [{"charge": 1, "net_spin_μB": 0, "structure_in_HSE06": {"point_group_within_0.1_Å": "1", "in_words": "One Si has 6 O at 1.75 to 1.87 Å, and lies on a site of Al, which in the perfect crystal has 6 neighbours at a mean 1.91 Å. One Ga has 6 O at 1.87 to 2.18 Å, and lies on a site of Al, which in the perfect crystal has 6 neighbours at a mean 1.91 Å.", "nearest_atoms_Å": ["Si -1.21 0.68 -1.15", "Ga 1.21 -0.68 1.15", "O -0.38 -0.62 -0.34", "O -2.75 0.60 -0.31", "O -0.50 2.06 -0.31", "O -1.91 1.90 -2.37", "O -1.91 -0.54 -2.38", "O 0.20 0.69 -2.38", "O 2.90 -0.80 1.93", "O 0.42 0.84 1.92", "O 0.22 -2.10 1.91", "O 1.90 -1.95 -0.27", "O 1.90 0.59 -0.28"]}, "Bader_charges_and_volumes_in_HSE06": "Si +3.31 e and 2.6 Å³; Ga +2.04 e and 6.7 Å³; the perfect host's Al +2.59 e and 3.1 Å³; the perfect host's O -1.72 e and 12.0 Å³", "elastic_dipole_eV": {"HSE06": [-2.0, -2.5, 5.6, -0.1, 0.3, -0.2], "DD-r²SCAN": [-2.4, -2.9, 5.4, -0.1, 0.3, -0.2], "r²SCAN": [-1.9, -2.3, 5.8, -0.1, 0.3, -0.2]}, "relaxation_volume_Å3": {"HSE06": 0.3, "DD-r²SCAN": 0.1, "r²SCAN": 0.4}, "relaxation_volume_with_the_Fermi_level_at_the_conduction_band_Å3": {"HSE06": 8.6, "DD-r²SCAN": 8.2, "r²SCAN": 8.4}, "slopes_of_the_formation_energy": {"meV_per_%_of_biaxial_strain": {"(0 0 1)": {"HSE06": 72, "DD-r²SCAN": 79, "r²SCAN": 69}}, "meV_per_%_of_strain_under_uniaxial_stress": {"[1 0 0]": {"HSE06": 22, "DD-r²SCAN": 25, "r²SCAN": 21}, "[0 1 0]": {"HSE06": 24, "DD-r²SCAN": 27, "r²SCAN": 24}, "[1 1 0]": {"HSE06": 29, "DD-r²SCAN": 32, "r²SCAN": 28}}}}, {"charge": -1, "net_spin_μB": 0, "structure_in_HSE06": {"point_group_within_0.1_Å": "3", "in_words": "One Si has 6 O at 1.78 to 1.85 Å, and lies 0.16 Å from a site of Al, which in the perfect crystal has 6 neighbours at a mean 1.91 Å. One Ga has 3 O at 2.10 Å, and lies 0.63 Å from a site of Al, which in the perfect crystal has 6 neighbours at a mean 1.91 Å. The host's other largest moves are O by 0.43 Å, O by 0.43 Å and O by 0.43 Å.", "nearest_atoms_Å": ["Ga 0.00 0.00 -1.55", "Si 0.00 0.00 1.55", "O 0.71 -1.30 0.56", "O 0.77 1.26 0.56", "O -1.48 0.03 0.56", "O -0.87 -1.30 2.54", "O 1.56 -0.10 2.54", "O -0.69 1.40 2.54", "O -1.14 1.74 -1.78", "O 2.08 0.12 -1.78", "O -0.94 -1.86 -1.78"]}, "Bader_charges_and_volumes_in_HSE06": "Si +3.31 e and 2.7 Å³; Ga +0.85 e and 12.4 Å³", "elastic_dipole_eV": {"HSE06": [24.1, 24.1, 8.1, 0.0, 0.0, 0.0], "DD-r²SCAN": [25.4, 25.4, 8.0, 0.0, 0.0, 0.0], "r²SCAN": [23.8, 23.8, 7.8, 0.0, 0.0, 0.0]}, "relaxation_volume_Å3": {"HSE06": 11.4, "DD-r²SCAN": 11.1, "r²SCAN": 11.4}, "relaxation_volume_with_the_Fermi_level_at_the_conduction_band_Å3": {"HSE06": 3.2, "DD-r²SCAN": 3.1, "r²SCAN": 3.4}, "slopes_of_the_formation_energy": {"meV_per_%_of_biaxial_strain": {"(0 0 1)": {"HSE06": -443, "DD-r²SCAN": -468, "r²SCAN": -440}}, "meV_per_%_of_strain_under_uniaxial_stress": {"[1 0 0], [0 1 0], [1 1 0]": {"HSE06": -155, "DD-r²SCAN": -165, "r²SCAN": -155}}}}], "levels": [{"transition": "(+1/-1)", "notes": ["These charges' lowest forms are different centres, on unlike sites, along unlike axes or with their parts exchanged. So this level and its shifts hold only if the defect can move from one to the other."], "above_the_valence_band_eV": {"HSE06": 7.01, "DD-r²SCAN": 8.49, "r²SCAN": 6.19}, "growth_of_its_distance_from_the_valence_band_meV_per_GPa": {"HSE06": 35, "DD-r²SCAN": 34, "r²SCAN": 34}, "growth_of_its_distance_from_the_conduction_band_meV_per_GPa": {"HSE06": 17, "DD-r²SCAN": 16, "r²SCAN": 15}}], "agreement_of_the_methods": "Each of the defect's volumes and slopes has 3 methods. Of the 11 that aren't close to zero, they agree on every sign, and their range is a median 7% of the largest size. They agree on the order of the charges' volumes.", "series_in_HSE06": {"hydrostatic_pressure": {"volume_change_%": [-1.5, 0.0, 1.5], "pressure_GPa": [3.99, 0.0, -3.74], "band_gap_eV": [8.369, 8.17, 7.973], "charge_+1": {"change_in_formation_energy_meV": [10, 0, -8], "the_same_at_the_conduction_band_meV": [208, 0, -205], "mean_distance_from_Si_to_its_6_nearest_O_Å": [1.805, 1.812, 1.819], "mean_distance_from_Ga_to_its_5_nearest_O_Å": [1.932, 1.941, 1.949]}, "charge_-1": {"change_in_formation_energy_meV": [274, 0, -274], "mean_distance_from_Si_to_its_6_nearest_O_Å": [1.807, 1.815, 1.823], "mean_distance_from_Ga_to_its_3_nearest_O_Å": [2.084, 2.096, 2.108]}, "(+1/-1)_between_different_centres_above_the_valence_band_eV": [7.138, 7.005, 6.872]}, "biaxial_strain_on_(0 0 1)": {"strain_%": [-2.0, -1.0, 0.0, 1.0, 2.0], "stress_GPa": [-13.01, -6.29, 0.0, 5.88, 11.37], "volume_change_per_unit_strain": 1.52, "band_gap_eV": [8.594, 8.408, 8.17, 7.843, 7.519], "rise_of_the_valence_top_beyond_its_mean_slope_meV": [222, 88, 0, -2, -6], "charge_+1": {"change_in_formation_energy_meV": [83, 17, 0, 70, 140], "the_same_at_the_conduction_band_meV": [507, 255, 0, -257, -511], "mean_distance_from_Si_to_its_6_nearest_O_Å": [1.797, 1.804, 1.812, 1.819, 1.827], "mean_distance_from_Ga_to_its_5_nearest_O_Å": [1.922, 1.931, 1.941, 1.95, 1.96]}, "charge_-1": {"change_in_formation_energy_meV": [663, 355, 0, -439, -870], "mean_distance_from_Si_to_its_6_nearest_O_Å": [1.795, 1.805, 1.815, 1.825, 1.835], "mean_distance_from_Ga_to_its_3_nearest_O_Å": [2.061, 2.079, 2.096, 2.113, 2.13]}, "(+1/-1)_between_different_centres_above_the_valence_band_eV": [7.295, 7.174, 7.005, 6.751, 6.5]}, "uniaxial_stress_along_[1 0 0]_unless_another_is_named": {"strain_%": [-1.0, 0.0, 1.0], "stress_GPa": [-4.3, 0.0, 4.23], "volume_change_per_unit_strain": 0.53, "band_gap_eV": [8.242, 8.17, 8.053], "rise_of_the_valence_top_beyond_its_mean_slope_meV": [40, 0, 0], "charge_+1": {"direction": ["[1 1 0]", null, "[1 0 0]"], "change_in_formation_energy_meV": [10, 0, 21], "the_same_at_the_conduction_band_meV": [82, 0, -96], "mean_distance_from_Si_to_its_6_nearest_O_Å": [1.809, 1.812, 1.814], "mean_distance_from_Ga_to_its_5_nearest_O_Å": [1.935, 1.941, 1.942]}, "charge_-1": {"change_in_formation_energy_meV": [109, 0, -160], "mean_distance_from_Si_to_its_6_nearest_O_Å": [1.811, 1.815, 1.818], "mean_distance_from_Ga_to_its_3_nearest_O_Å": [2.09, 2.096, 2.102]}, "(+1/-1)_between_different_centres_above_the_valence_band_eV": [7.055, 7.005, 6.915]}}, "run_times": ["HSE06 relaxation and search for lower states of the perfect supercell, in the DFT code (190 atoms): 35 s on one H200.", "HSE06 relaxation and search for lower states, in the DFT code, 2 runs (190 atoms): 30 to 35 s each on one H100.", "HSE06 relaxations and searches for lower states under strain of the perfect supercell, in the DFT code (190 atoms): 43 s on one H100.", "HSE06 relaxations and searches for lower states under strain of the perfect supercell, in the DFT code, 3 runs (190 atoms): 38 to 74 s each on one H200.", "HSE06 relaxations and searches for lower states under strain, in the DFT code, 2 runs (190 atoms): 164 to 211 s each on one H100.", "DD-r²SCAN relaxation and search for lower states of the perfect supercell, in the DFT code (190 atoms): 36 s on one H200.", "DD-r²SCAN relaxation and search for lower states, in the DFT code, 2 runs (190 atoms): 41 to 44 s each on one H100.", "r²SCAN relaxation and search for lower states of the perfect supercell, in the DFT code (190 atoms): 118 s on 8 vCPUs (AMD EPYC).", "r²SCAN relaxation and search for lower states, in the DFT code, 2 runs (190 atoms): 175 to 263 s each on 8 vCPUs (AMD EPYC 9755)."]}